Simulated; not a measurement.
{"property": "ideal tensile strength", "host": "NbAl3", "host_structure": "D0₂₂", "load": "tension along [1 1 1]", "series": ["Ideal strengths of D0₂₂ NbAl3", "The ideal strength of D0₂₂ crystals in tension along [1 1 1]"], "definition": "The crystal is stretched along [1 1 1], which is z, with its atoms and the other five stresses relaxed. The x axis is along [1 -1 0]. The ideal strength is the first peak of the true stress against the engineering strain, along a path that keeps the cell's periodicity and the symmetry that the load leaves. It is an upper bound for a crystal with no defects, and real ones usually fail far below it.", "method": "r²SCAN, PBEsol and RPBE each relaxed the crystal and followed its own path, in VASP 6.6.1 (a patched build), in a cell of 4 atoms with 3,087 k-points and Methfessel–Paxton smearing of 0.2 eV. All values are from plane waves to 600 eV and the PAW datasets Nb_sv_GW and Al. Stresses were corrected for the basis's Pulay stress. An optimiser of ours relaxed whatever the load's symmetry leaves free, until what was left should change the stress by about 1% or 0.02 GPa, though a point, even the peak, can be some 6% high where the crystal is about to give way. The highest point was then nudged, within that symmetry, and relaxed again more tightly. A fall of under 2% or 0.12 GPa isn't counted as a peak. The peak is the highest calculated point, so its strain can be off by half a step, and its stress can be about 2% low. The runs had no spin, and at the highest stress a start from parallel moments found no lower state. r²SCAN's path was tested near its highest stress, and further back if it was unstable there. The test took the phonons by finite displacements (Phonopy), at the 8 wavevectors of a supercell of 32 atoms with 128 k-points, and long waves in every direction from the elastic constants under that stress. It misses instabilities at other wavevectors, and any that has healed by that strain. Wavevectors are in the conventional cell's reciprocal vectors. There is no spin–orbit coupling, zero-point motion or temperature.", "known_errors": "On the cases calculated so far, the main method missed its check against published measurements, most of them taken from abstracts or at second hand: the limit in tension should be at least the strength of the best whiskers, nanowires and sheets, and was 2.4 times that at the median of 31 axes. But it was over 10% below in 5, mostly fcc metals along [1 1 0], whose measurements are themselves doubtful. Over all, the order was right in 84% of the pairs whose measurements differ by over 30%. In a sample of cases, a finer k-mesh with less smearing moved most peaks by under 1%, but several metals' by up to 7%. Where a curve pauses, the mesh can also decide whether that pause counts as the first peak, and so change the value severalfold. Single points in a second code, our DFT code, on the same structures gave most peak stresses within 2%, and all over 1 GPa within 6%. A metal's first slope is less certain than its peak. ", "peak_stress_GPa": {"r2SCAN": 23.6, "PBEsol": 22.5, "RPBE": 20.1}, "agreement": "The methods span 3.5 GPa, or 16% of their mean size.", "strain_at_the_peak_percent": {"r2SCAN": 20.0, "PBEsol": 20.0, "RPBE": 22.5}, "how_the_path_ends": {"r2SCAN, PBEsol and RPBE": "The stress passes through a smooth peak."}, "earlier_instability": "In r²SCAN the path becomes unstable at about 14.3% strain and 22.7 GPa, which is 96% of its highest stress, by a soft phonon at q = (0.5, -0.5, 0). Beyond that the crystal would leave this path. It may fail there, or turn into a less symmetric form that carries more, which wasn't followed.", "peak_stress_over_modulus_under_this_load_r2SCAN": 0.086, "unstrained_crystal": {"space_group": "I4/mmm (139)", "conventional_cell_to_which_the_indices_refer": {"r2SCAN": {"a_ang": 3.832, "c_ang": 8.572}, "PBEsol": {"a_ang": 3.825, "c_ang": 8.571}, "RPBE": {"a_ang": 3.874, "c_ang": 8.68}}, "modulus_under_this_load_from_the_elastic_constants_r2SCAN_GPa": 275, "the_same_from_a_parabola_through_the_path's_first_three_points_r2SCAN_GPa": 275, "structure_r2SCAN": {"cell_ang": [[-2.71, -2.29, 3.623], [2.71, -2.29, 3.623], [0.0, 4.581, -2.175]], "atoms_ang": ["Nb 0.000 0.000 0.000", "Al 0.000 -2.290 3.623", "Al -1.355 0.000 2.535", "Al 1.355 0.000 2.535"]}}, "path_r2SCAN": {"columns": ["strain_percent", "stress_GPa", "energy_meV_per_atom", "volume_change_percent", "strain_along_x_percent", "strain_along_y_percent", "the_Nb–Al_bond_that_stretches_most_ang"], "rows": ["0.0 | 0.01 | 0.0 | 0.0 | 0.0 | 0.0 | 2.875", "1.0 | 2.67 | 1.3 | 0.7 | -0.1 | -0.2 | 2.897", "2.5 | 6.33 | 8.0 | 1.7 | -0.3 | -0.5 | 2.931", "5.0 | 11.6 | 30.0 | 3.5 | -0.5 | -0.9 | 2.989", "7.5 | 16.0 | 63.5 | 5.4 | -0.6 | -1.4 | 3.047", "10.0 | 19.4 | 106.1 | 7.2 | -0.7 | -1.9 | 3.105", "12.5 | 21.7 | 155.4 | 8.9 | -0.9 | -2.4 | 3.163", "15.0 | 23.0 | 208.5 | 10.4 | -1.1 | -2.9 | 3.221", "17.5 | 23.5 | 263.3 | 11.9 | -1.3 | -3.5 | 3.279", "20.0 | 23.6 | 318.3 | 13.4 | -1.5 | -4.1 | 3.336", "22.5 | 23.5 | 372.7 | 14.7 | -1.7 | -4.8 | 3.394", "25.0 | 23.5 | 426.6 | 16.3 | -1.8 | -5.3 | 3.451", "27.5 | 23.1 | 479.6 | 17.6 | -1.8 | -6.1 | 3.51", "30.0 | 22.6 | 531.1 | 18.9 | -1.8 | -6.8 | 3.568"]}, "tests_of_stability_r2SCAN": {"columns": ["strain_percent", "lowest_phonon", "stiffness_of_the_softest_long_wave_GPa"], "rows": ["10.0 | 2.95 THz at q = (0.5, 0.5, 0) | 43.6", "12.5 | 1.92 THz at q = (0.5, -0.5, 0) | 33.8", "15.0 | 1.14i THz at q = (0.5, -0.5, 0) | 22.6"]}, "path_PBEsol_strain_percent_and_stress_GPa": "0.0 0.0; 1.0 2.54; 2.5 6.06; 5.0 11.1; 7.5 15.3; 10.0 18.4; 12.5 20.6; 15.0 21.8; 17.5 22.3; 20.0 22.5; 22.5 22.5; 25.0 22.4; 27.5 22.1; 30.0 21.6", "path_RPBE_strain_percent_and_stress_GPa": "0.0 0.0; 1.0 2.33; 2.5 5.52; 5.0 10.1; 7.5 13.9; 10.0 16.8; 12.5 18.6; 15.0 19.6; 17.5 20.0; 20.0 20.1; 22.5 20.1; 25.0 20.1; 27.5 19.8; 30.0 19.3", "at_the_highest_stress_r2SCAN": {"space_group": "C2/m (12)", "stresses_xx_yy_zz_yz_xz_xy_GPa_tension_positive": [-0.01, -0.01, 23.6, 0.01, 0.0, 0.0], "bonds_in_the_cell_with_their_lengths_unstrained_and_here_ang": ["4 Nb–Al: 2.87 to 3.34", "4 Al–Al: 2.87 to 3.31", "2 Nb–Al: 2.71 to 2.81", "2 Al–Al: 2.71 to 2.81", "1 Al–Al: 2.71 to 2.74", "4 Al–Al: 2.87 to 2.89", "4 Nb–Al: 2.87 to 2.86", "2 Nb–Al: 2.71 to 2.67", "1 Al–Al: 2.71 to 2.60"], "structure": {"cell_ang": [[-2.67, -2.196, 4.325], [2.67, -2.196, 4.325], [0.0, 4.392, -2.565]], "atoms_ang": ["Nb 0.000 0.000 0.000", "Al 0.000 -2.196 4.325", "Al -1.369 0.000 3.042", "Al 1.369 0.000 3.042"]}}, "run_times": ["r²SCAN relaxation of the crystal, in VASP (4 atoms): 722 s on 16 vCPUs (Intel Xeon).", "r²SCAN relaxations along the path, in VASP, 4 runs (4 atoms): 607 to 1,520 s each on 16 vCPUs (AMD EPYC).", "r²SCAN single point at the peak, and a trial of moments, in VASP (4 atoms): 1,222 s on 16 vCPUs (AMD EPYC).", "r²SCAN phonons and stiffness of the unstrained crystal, in VASP (32 atoms): 5,126 s on 32 vCPUs (AMD EPYC).", "r²SCAN phonons and stiffness of the strained crystal, in VASP, 3 runs (32 atoms): 4,853 to 8,312 s each on 32 vCPUs (AMD EPYC, Intel Xeon).", "PBEsol relaxation of the crystal, in VASP (4 atoms): 96 s on 16 vCPUs (AMD EPYC).", "PBEsol relaxations along the path, in VASP (4 atoms): 1,380 s on 16 vCPUs (AMD EPYC).", "RPBE relaxation of the crystal, in VASP (4 atoms): 73 s on 16 vCPUs (AMD EPYC).", "RPBE relaxations along the path, in VASP (4 atoms): 1,251 s on 16 vCPUs (AMD EPYC)."]}